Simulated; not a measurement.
{"formula": "Pb3O2(SO3)", "space_group": "Cmc2_1", "property": "orbital make-up of the electronic states", "method": {"name": "r²SCAN+rVV10, with Löwdin's projections of the states", "program": "our DFT code", "known_error": "In our tests on 61 crystals, our DFT code and VASP agreed within 0.05 eV on a centre and 1 point on a share nine times in ten, but another choice of orbitals often changes a share by 10 to 60% of itself, and typically moves a centre by 0.1 eV, or by 0.3 for an early metal's d and 0.7 for a metal's p."}, "notes": ["Our DFT code projects the states on free atoms' orbitals, made orthogonal by Löwdin's method, and our own script averages over energy, so counts and shares are approximate.", "A shell's centre is the mean energy of the middle 80% of its filled states, over all its element's atoms, and its marks are the means around their 10% and 90% points. Its count includes its share of the bonds, so a formally empty shell has one too.", "What a shell has below the lowest energy that is counted, as in the 2s bands of N, O and F, is left out, so its count can be short.", "Energies are from the valence-band top, and states are counted down to −12 eV, or −17 for Pb 6s. A shell may have gaps between its marks, so its centre is a mean and needn't be a level. Weight in a distant band can pull a mark far out, and the centre too.", "The shares of the highest filled and the lowest empty state are means over any states that are degenerate with them. Those within 0.3 eV can differ, since a flatter band nearby can outweigh that state.", "The rest of the states lies in shells that aren't named, such as most elements' outer s, or in no orbital, as between the atoms.", "These states are calculated without spin–orbit coupling, which would split Pb 6p.", "The remaining notes are on the crystal's structure and ground state.", "The gap in r²SCAN+rVV10 is typically 20 to 30% too narrow, by our tests.", "With spin–orbit coupling a gap in r²SCAN+rVV10 is usually too narrow, so it needn't be nearer the real one than the gap without."], "structure": {"cell": {"a": 10.174, "b": 10.622, "c": 5.728}, "sites": [["Pb", "4a", 0, 0.118, 0], ["Pb", "8b", 0.2436, 0.3865, -0.002], ["S", "4a", 0, 0.3638, 0.4426], ["O", "4a", 0, 0.2252, 0.5156], ["O", "8b", 0.1213, 0.4198, 0.5661], ["O", "8b", 0.1385, 0.0018, 0.7567]], "relaxed_in": "r²SCAN+rVV10", "starting_structure": "a guess, made by putting other elements into another crystal's structure, and relaxing or resizing it with learned potentials"}, "values": {"filled_shells": {"Pb 6s": {"electrons_per_atom": 1.7, "centre_eV": -5.91, "lower_mark_eV": -8.0, "upper_mark_eV": -1.0}, "Pb 6p": {"electrons_per_atom": 1.1, "centre_eV": -2.91, "lower_mark_eV": -6.6, "upper_mark_eV": -0.9}, "S 3p": {"electrons_per_atom": 2.1, "centre_eV": -5.51, "lower_mark_eV": -7.8, "upper_mark_eV": -0.6}, "O 2p": {"electrons_per_atom": 4.9, "centre_eV": -3.21, "lower_mark_eV": -7.2, "upper_mark_eV": -1.0}}, "shares_within_0.3_eV_of_the_valence_band_top_percent": {"O 2p": 59, "Pb 6s": 16, "S 3p": 8, "Pb 6p": 7, "the rest": 9}, "shares_within_0.3_eV_of_the_conduction_band_bottom_percent": {"Pb 6p": 67, "O 2p": 12, "S 3p": 2, "Pb 6s": 2, "the rest": 16}, "shares_of_the_highest_filled_state_percent": {"O 2p": 59, "S 3p": 16, "Pb 6s": 6, "Pb 6p": 3, "the rest": 17}, "shares_of_the_lowest_empty_state_percent": {"Pb 6p": 76, "O 2p": 4, "Pb 6s": 1, "the rest": 19}}, "ground_state": {"method": "r²SCAN+rVV10", "program": "our DFT code", "energy_above_hull_meV_per_atom": 59, "magnetic_order": "none"}, "run_times": {"this_property": ["Our DFT code, r²SCAN+rVV10 single point with density of states (18 atoms, 80 k-points, 640-point k-mesh for the density of states): 64 s on 16 vCPUs (Intel Xeon)."]}}